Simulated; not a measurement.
{"formula": "Ca2LaSb2", "space_group": "P-3m1", "property": "plasma frequency and Fermi velocity", "method": {"name": "r²SCAN+rVV10", "program": "The DFT code and BoltzTraP2 26.3.1", "known_error": "In our tests on 28 metals, its plasma frequencies missed the measured ones by 13% in the median and were mostly too high, most of all in the magnets Fe and FeSn, at 1.7 and 2.6 times the measured."}, "notes": ["BoltzTraP2 interpolated the bands from 348 irreducible k-points. The sums over the Fermi surface are at 300 K, without spin–orbit coupling. The plasma frequency is Drude's, unscreened. All electrons are taken to have one mean free path λ, which isn't calculated. Correlations that make electrons heavier are left out."], "values": {"plasma_frequency_eV": 2.35, "rms_fermi_velocity_1e5_m_per_s": 3.22, "resistivity_times_mean_free_path_1e-16_ohm_m2": 30.2, "lowest_plasma_frequency_eV": 1.32, "highest_plasma_frequency_eV": 2.72, "resistivity_times_mean_free_path_along_best_axis_1e-16_ohm_m2": 23.0, "resistivity_times_mean_free_path_along_worst_axis_1e-16_ohm_m2": 80.5}, "structure": {"cell": {"a": 4.972, "c": 7.944}, "sites": [["La", "1a", 0, 0, 0], ["Ca", "2d", "1/3", "2/3", 0.3608], ["Sb", "2d", "1/3", "2/3", 0.7747]], "relaxed_in": "r²SCAN+rVV10", "starting_structure": "a guess, made by putting other elements into a known structure and scaling its cell"}, "ground_state": {"method": "r²SCAN+rVV10", "program": "dft", "energy_above_hull_meV_per_atom": 96, "magnetic_order": "none"}, "notes_on_the_results": {"notes": ["The plasma frequency is 2.72 eV in the ab plane and 1.32 along c, with a root mean square of 2.35. On their own k-mesh, these sums have 0.69 states per eV and atom at the Fermi level.", "The resistivity times λ is 23.0 × 10⁻¹⁶ Ω m² in the ab plane and 80.5 along c, with a harmonic mean of 30.2."]}, "run_times": {"this_property": ["r²SCAN+rVV10 single point with band energies (5 atoms, 320 k-points, bands at 54 k-points): 13 s on 4 vCPUs (AMD EPYC).", "r²SCAN+rVV10 single point with band energies, 4 runs (5 atoms, 320 k-points): from 6 s to 8 s (both of those: bands at 320 k-points) on 16 vCPUs (AMD EPYC), summing to 30 s.", "BoltzTraP2, band interpolation and Boltzmann transport, 3 runs (5 atoms, 2 bands): from 3 s (54 irreducible k-points) to 4 s (348 irreducible k-points) on 4 vCPUs (AMD EPYC), summing to 10 s.", "Together these used 9.5 vCPU-minutes."]}}